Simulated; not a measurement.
{"property": "segregation of a dopant, solute or vacancy to a planar fault", "host": "ZnTe", "host_structure": "zinc-blende", "fault": "coherent twin boundary on (1 1 1)", "guest": "interstitial Li, at a charge of +1", "series": ["Interstitials at the coherent twin boundary on (1 1 1) in zinc-blende ZnTe"], "definition": "A segregation energy is that of the cell with the guest at a site, less that with it at the reference, 6.6 Å from the fault's middle. A negative one means that the fault binds the guest. The twin is a rotated one, which keeps the crystal's polarity. The cell has a uniform background of opposite charge, and no free carriers. The record is for this charge alone, which needn't be the stable one. The fault is polar: in r²SCAN an electron's potential energy steps by −0.009 eV across it, as the height rises towards the cation face. So a positive guest lies 0.009 eV higher anywhere above the fault, until free carriers screen the step. Its energies are shifted to count from the crystal on the other side, with the repeated cell's own field taken out. Every method takes r²SCAN's step, so they agree more than they otherwise would.", "method": "r²SCAN, with plane waves and PAW, in a fixed periodic cell of 240 sites, in which the faults lie 18 Å apart and the guest 15.0 Å from its images. The learned potential PET-MAD, which knows no charge, relaxed 25 starts, in the empty spheres and bonds near the fault and far from it. r²SCAN relaxed every atom from 19 starts, among them the potential's lowest forms, shaken and without symmetry. The plane waves faded out smoothly about a cutoff of 360 eV, with Gaussian smearing of 0.01 eV, and energies are taken to zero width. The k-mesh was 2×2×1, shifted off Γ. The DFT code's search for lower electronic states ran on each final structure, and included magnetic ones. HSE06 and PBEsol repeated the main sites as single points on r²SCAN's structures, at 300 and 300 eV. The structures were scaled by 0.992 for PBEsol, which brings the pure host to that functional's own volume. There is no spin–orbit coupling, and no vibration or temperature. Neighbours are listed out to 3.23 Å, or to 1.22 times the nearest one's distance if that is more.", "known_errors": "No segregation energy has been checked against a measurement. Wider or longer cells moved ten guests' energies by 0.003 eV (3%) on average, and at most by 0.019. A search with about three times the starts, and harder shakes, changed one of 32 cases drawn at random by over 0.01 eV: an interstitial H, by 0.08. None of those guests had a lone pair.", "segregation_energy_on_the_lowest_site_found_in_the_fault's_own_layers_eV": {"r2SCAN": -0.031, "HSE06": -0.028, "PBEsol": -0.017}, "agreement": "The methods agree on the sign. They span 0.014, or 55% of their mean size.", "sites": [{"height_ang": -0.2, "segregation_energy_eV": {"r2SCAN": -0.031, "HSE06": -0.028, "PBEsol": -0.017}, "r2SCAN": {"neighbours_ang": "3 Zn at 2.855, 3 Te at 2.936, 3 Te at 3.193", "bader_charge_e": 0.9, "gap_on_a_mesh_that_misses_the_band_edges_eV": 2.25}}, {"height_ang": 3.1, "segregation_energy_eV": {"r2SCAN": -0.003}, "r2SCAN": {"neighbours_ang": "3 Zn at 2.779, 1 Zn at 2.783, 6 Te at 3.049", "bader_charge_e": 0.89, "gap_on_a_mesh_that_misses_the_band_edges_eV": 2.25}}, {"height_ang": -3.1, "segregation_energy_eV": {"r2SCAN": 0.014}, "r2SCAN": {"neighbours_ang": "4 Te at 2.701, 3 Zn at 3.113, 3 Zn at 3.121", "bader_charge_e": 0.88, "gap_on_a_mesh_that_misses_the_band_edges_eV": 2.25}}, {"height_ang": -3.97, "segregation_energy_eV": {"r2SCAN": -0.005}, "r2SCAN": {"neighbours_ang": "4 Zn at 2.781, 3 Te at 3.042, 3 Te at 3.054", "bader_charge_e": 0.89, "gap_on_a_mesh_that_misses_the_band_edges_eV": 2.24}}, {"height_ang": 3.98, "segregation_energy_eV": {"r2SCAN": 0.023}, "r2SCAN": {"neighbours_ang": "4 Te at 2.702, 3 Zn at 3.110, 3 Zn at 3.120", "bader_charge_e": 0.88, "gap_on_a_mesh_that_misses_the_band_edges_eV": 2.25}}, {"height_ang": 6.63, "role": "the reference", "stands_at_eV": 0.009, "r2SCAN": {"neighbours_ang": "4 Zn at 2.780, 3 Te at 3.045, 3 Te at 3.052", "bader_charge_e": 0.89, "gap_on_a_mesh_that_misses_the_band_edges_eV": 2.25}}, {"height_ang": -6.63, "segregation_energy_eV": {"r2SCAN": 0.021}, "r2SCAN": {"neighbours_ang": "4 Te at 2.701, 3 Zn at 3.111, 3 Zn at 3.119", "bader_charge_e": 0.88, "gap_on_a_mesh_that_misses_the_band_edges_eV": 2.25}}, {"height_ang": -7.5, "segregation_energy_eV": {"r2SCAN": 0.0}, "r2SCAN": {"neighbours_ang": "4 Zn at 2.779, 3 Te at 3.045, 3 Te at 3.051", "bader_charge_e": 0.89, "gap_on_a_mesh_that_misses_the_band_edges_eV": 2.24}}], "clean_fault_r2SCAN": {"energy_mJ_per_m2": 10.8, "expansion_along_the_normal_ang": 0.017, "volume_for_each_site_ang3": 28.6}, "perfect_crystal_r2SCAN": {"space_group": "F-43m (216)", "unstrained_cell_to_which_the_indices_refer": {"a_ang": 6.114, "b_ang": 6.114, "c_ang": 6.114, "alpha": 90.0, "beta": 90.0, "gamma": 90.0}, "bulk_modulus_at_fixed_shape_and_sites_GPa": 50, "unstrained_gap_eV": 1.8}, "structures_r2SCAN": {"about": "The atoms are those nearest the guest, in Å from it, with z along the fault's normal.", "cell_ang": [[12.97, -7.488, 0.0], [0.0, 14.977, 0.0], [0.0, 0.0, 35.335]], "at_a_height_of_-0.2_ang": ["Li 0.000 0.000 0.000", "Zn -2.256 1.303 -1.168", "Zn 2.256 1.303 -1.168", "Zn 0.000 -2.605 -1.168", "Te -2.171 1.253 1.529", "Te 2.171 1.253 1.529", "Te 0.000 -2.507 1.529", "Te 0.000 2.483 -2.006", "Te -2.151 -1.242 -2.006", "Te 2.151 -1.242 -2.006", "Zn 0.000 2.525 2.447", "Zn -2.187 -1.263 2.447", "Zn 2.187 -1.263 2.447"], "at_the_reference": ["Li 0.000 0.000 0.000", "Zn 0.000 0.000 2.779", "Zn -2.268 -1.309 -0.931", "Zn 0.000 2.619 -0.931", "Zn 2.268 -1.310 -0.931", "Te -2.155 -1.244 1.753", "Te 0.000 2.489 1.754", "Te 2.156 -1.244 1.754", "Te 2.154 1.243 -1.769", "Te 0.000 -2.487 -1.769", "Te -2.154 1.244 -1.769"]}, "run_times": ["r²SCAN relaxation of the perfect crystal, in the DFT code (2 atoms): 9 s on 8 vCPUs (AMD EPYC).", "r²SCAN relaxation of a fault, with single points of it and of the perfect crystal, in the DFT code, 2 runs (20 to 40 atoms): 104 to 826 s each on 16 vCPUs (Intel Xeon).", "a search of a guest's sites and forms on the learned potential PET-MAD (240 atoms): 190 s on 16 vCPUs (Intel Xeon).", "r²SCAN runs of the wide cell without a guest, in the DFT code, 2 runs (240 atoms): 78 to 395 s each on 16 vCPUs (AMD EPYC, Intel Xeon).", "r²SCAN relaxation and single point of a guest at one site, in the DFT code, 7 runs (241 atoms): 381 to 589 s each on 32 vCPUs (AMD EPYC).", "r²SCAN relaxation and single point of a guest at one site, in the DFT code, 12 runs (241 atoms): 811 to 2,444 s each on 16 vCPUs (AMD EPYC, Intel Xeon).", "HSE06 single points on r²SCAN's structures, in the DFT code (241 atoms): 6,434 s on 32 vCPUs (Intel Xeon).", "PBEsol search for the perfect crystal's volume, in the DFT code (2 atoms): 5 s on 8 vCPUs (AMD EPYC).", "PBEsol single points on r²SCAN's structures, in the DFT code, 2 runs (241 atoms): 291 to 317 s each on 16 vCPUs (AMD EPYC)."]}